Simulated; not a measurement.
{"formula": "Ga2Al2As2O9", "space_group": "Pbam", "property": "orbital make-up of the electronic states", "method": {"name": "r²SCAN, with Löwdin's projections of the states", "program": "our DFT code", "known_error": "In our tests on 61 crystals, our DFT code and VASP agreed within 0.05 eV on a centre and 1 point on a share nine times in ten, but another choice of orbitals often changes a share by 10 to 60% of itself, and typically moves a centre by 0.1 eV, or by 0.3 for an early metal's d and 0.7 for a metal's p."}, "notes": ["Our DFT code projects the states on free atoms' orbitals, made orthogonal by Löwdin's method, and our own script averages over energy, so counts and shares are approximate.", "A shell's centre is the mean energy of the middle 80% of its filled states, over all its element's atoms, and its marks are the means around their 10% and 90% points. Its count includes its share of the bonds, so a formally empty shell has one too.", "What a shell has below the lowest energy that is counted, as in the 2s bands of N, O and F, is left out, so its count can be short.", "Energies are from the valence-band top, and states are counted down to −12 eV, or −17 for Ga 4s and As 4s. A shell may have gaps between its marks, so its centre is a mean and needn't be a level. Weight in a distant band can pull a mark far out, and the centre too.", "The shares of the highest filled and the lowest empty state are means over any states that are degenerate with them. Those within 0.3 eV can differ, since a flatter band nearby can outweigh that state.", "The rest of the states lies in shells that aren't named, such as most elements' outer s, or in no orbital, as between the atoms.", "The remaining notes are on the crystal's structure and ground state.", "The gap in r²SCAN is typically 20 to 30% too narrow, by our tests."], "structure": {"cell": {"a": 7.787, "b": 7.935, "c": 5.645}, "sites": [["Ga", "4g", 0.1559, 0.3376, 0], ["Al", "4e", 0, 0, 0.245], ["As", "4h", 0.1892, 0.6851, 0.5], ["O", "2c", 0, 0.5, 0], ["O", "4g", 0.1177, 0.8988, 0], ["O", "4h", 0.1354, 0.9082, 0.5], ["O", "8i", 0.1501, 0.1942, 0.2664]], "relaxed_in": "r²SCAN", "starting_structure": "a guess, made by putting other elements into another crystal's structure, and relaxing or resizing it with learned potentials"}, "values": {"filled_shells": {"Ga 4s": {"electrons_per_atom": 0.5, "centre_eV": -6.2, "lower_mark_eV": -8.5, "upper_mark_eV": -3.8}, "Ga 4p": {"electrons_per_atom": 0.8, "centre_eV": -3.76, "lower_mark_eV": -6.2, "upper_mark_eV": -1.4}, "Al 3p": {"electrons_per_atom": 0.7, "centre_eV": -4.35, "lower_mark_eV": -6.6, "upper_mark_eV": -2.3}, "As 4s": {"electrons_per_atom": 1.4, "centre_eV": -6.93, "lower_mark_eV": -10.0, "upper_mark_eV": -0.3}, "As 4p": {"electrons_per_atom": 1.7, "centre_eV": -3.83, "lower_mark_eV": -6.4, "upper_mark_eV": -0.4}, "O 2p": {"electrons_per_atom": 5.0, "centre_eV": -3.14, "lower_mark_eV": -6.5, "upper_mark_eV": -0.8}}, "shares_within_0.3_eV_of_the_valence_band_top_percent": {"O 2p": 65, "As 4s": 17, "As 4p": 15, "Ga 4p": 1, "the rest": 2}, "shares_within_0.3_eV_of_the_conduction_band_bottom_percent": {"As 4p": 43, "O 2p": 15, "Ga 4s": 14, "Ga 4p": 5, "Al 3p": 4, "the rest": 19}, "shares_of_the_highest_filled_state_percent": {"O 2p": 63, "As 4s": 18, "As 4p": 16, "Al 3p": 1, "the rest": 2}, "shares_of_the_lowest_empty_state_percent": {"As 4p": 43, "Ga 4s": 15, "O 2p": 13, "Ga 4p": 5, "Al 3p": 4, "the rest": 20}}, "ground_state": {"method": "r²SCAN", "program": "our DFT code", "energy_above_hull_meV_per_atom": 0, "magnetic_order": "none"}, "run_times": {"this_property": ["Our DFT code, r²SCAN single point with density of states (30 atoms, 80 k-points, 490-point k-mesh for the density of states): 44 s on 16 vCPUs (AMD EPYC)."]}}